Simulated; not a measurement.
{"formula": "V2Ni9Ag", "space_group": "P4/mmm", "property": "plasma frequency and Fermi velocity", "method": {"name": "r²SCAN", "program": "The DFT code and BoltzTraP2 26.3.1", "known_error": "In our tests on 28 metals, its plasma frequencies missed the measured ones by 13% in the median and were mostly too high, most of all in the magnets Fe and FeSn, at 1.7 and 2.6 times the measured."}, "notes": ["BoltzTraP2 interpolated the bands from 945 irreducible k-points. The sums over the Fermi surface are at 300 K, without spin–orbit coupling. The plasma frequency is Drude's, unscreened. All electrons are taken to have one mean free path λ, which isn't calculated. Correlations that make electrons heavier are left out."], "structure": {"cell": {"a": 3.558, "c": 10.665}, "sites": [["V", "2g", 0, 0, 0.3314], ["Ni", "1c", 0.5, 0.5, 0], ["Ni", "2e", 0, 0.5, 0.5], ["Ni", "2h", 0.5, 0.5, 0.3404], ["Ni", "4i", 0, 0.5, 0.1809], ["Ag", "1a", 0, 0, 0]], "relaxed_in": "r²SCAN", "starting_structure": "a guess, made by putting other elements into a known structure and scaling its cell"}, "values": {"plasma_frequency_eV": 2.51, "rms_fermi_velocity_1e5_m_per_s": 2.95, "resistivity_times_mean_free_path_1e-16_ohm_m2": 26.0, "lowest_plasma_frequency_eV": 1.45, "highest_plasma_frequency_eV": 2.9, "resistivity_times_mean_free_path_along_best_axis_1e-16_ohm_m2": 20.0, "resistivity_times_mean_free_path_along_worst_axis_1e-16_ohm_m2": 64.3}, "ground_state": {"method": "r²SCAN", "program": "dft", "energy_above_hull_meV_per_atom": 77, "magnetic_order": "none"}, "notes_on_the_results": {"notes": ["The plasma frequency is 2.90 eV in the ab plane and 1.45 along c, with a root mean square of 2.51. On their own k-mesh, these sums have 0.31 states per eV and atom at the Fermi level.", "The resistivity times λ is 20.0 × 10⁻¹⁶ Ω m² in the ab plane and 64.3 along c, with a harmonic mean of 26.0."]}, "run_times": {"this_property": ["r²SCAN single point with band energies (12 atoms, 324 k-points, bands at 60 k-points): 10 s on 4 vCPUs (AMD EPYC).", "r²SCAN single point with band energies, 7 runs (12 atoms, 324 k-points): from 7 s (bands at 164 k-points) to 25 s (bands at 320 k-points) on 16 vCPUs, summing to 1.7 min.", "BoltzTraP2, band interpolation and Boltzmann transport, 4 runs (12 atoms, 12 bands): from 4 s (164 irreducible k-points) to 10 s (945 irreducible k-points) on 4 vCPUs (AMD EPYC), summing to 25 s.", "Together these used 29 vCPU-minutes."]}}